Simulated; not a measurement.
{"formula": "HfIr6Si4", "space_group": "P-6m2", "property": "plasma frequency and Fermi velocity", "method": {"name": "r²SCAN", "program": "The DFT code and BoltzTraP2 26.3.1", "known_error": "In our tests on 28 metals, its plasma frequencies missed the measured ones by 13% in the median and were mostly too high, most of all in the magnets Fe and FeSn, at 1.7 and 2.6 times the measured."}, "notes": ["BoltzTraP2 interpolated the bands from 140 irreducible k-points. The sums over the Fermi surface are at 300 K, without spin–orbit coupling. The plasma frequency is Drude's, unscreened. All electrons are taken to have one mean free path λ, which isn't calculated. Correlations that make electrons heavier are left out."], "values": {"plasma_frequency_eV": 2.55, "rms_fermi_velocity_1e5_m_per_s": 2.85, "resistivity_times_mean_free_path_1e-16_ohm_m2": 24.8, "lowest_plasma_frequency_eV": 2.41, "highest_plasma_frequency_eV": 2.81, "resistivity_times_mean_free_path_along_best_axis_1e-16_ohm_m2": 24.0, "resistivity_times_mean_free_path_along_worst_axis_1e-16_ohm_m2": 25.2}, "structure": {"cell": {"a": 6.961, "c": 3.764}, "sites": [["Hf", "1a", 0, 0, 0], ["Ir", "3j", 0.5325, 0.4675, 0], ["Ir", "3k", 0.193, 0.807, 0.5], ["Si", "1c", "1/3", "2/3", 0], ["Si", "3k", 0.8037, 0.1963, 0.5]], "relaxed_in": "r²SCAN", "starting_structure": "a guess, made by putting other elements into another crystal's structure, and relaxing or resizing it with learned potentials"}, "ground_state": {"method": "r²SCAN", "program": "dft", "energy_above_hull_meV_per_atom": 23, "magnetic_order": "none"}, "notes_on_the_results": {"notes": ["The plasma frequency is 2.41 eV in the ab plane and 2.81 along c, with a root mean square of 2.55. On their own k-mesh, these sums have 0.44 states per eV and atom at the Fermi level.", "The resistivity times λ is 25.2 × 10⁻¹⁶ Ω m² in the ab plane and 24.0 along c, with a harmonic mean of 24.8."]}, "run_times": {"this_property": ["r²SCAN single point with band energies (11 atoms, 396 k-points, bands at 56 k-points): 26 s on 4 vCPUs (AMD EPYC).", "r²SCAN single point with band energies, 2 runs (11 atoms, 396 k-points): 11 s (bands at 140 k-points) and 25 s (bands at 320 k-points) on 16 vCPUs (AMD EPYC).", "BoltzTraP2, band interpolation and Boltzmann transport, 2 runs (11 atoms): 3 s (5 bands, 56 irreducible k-points) and 4 s (6 bands, 140 irreducible k-points) on 4 vCPUs (AMD EPYC).", "Together these used 12 vCPU-minutes."]}}